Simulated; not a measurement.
{"series": "Single impacts of Ar on bare Cu(111), along the normal, aimed at a point 0.1 Å from the highest Cu atom", "what_changes": "the impact's energy", "about": "These values are gathered from the members' own records, and the series may have further members that aren't given here. A pair of members is compared in the methods that have both. The methods disagree on it if two put it in opposite orders, each by more than any stated margin, and it's otherwise too close to tell if one is within that margin. Signs are counted likewise. A percentage is null where the mean size is within the margin. Agreement between methods doesn't show that they're right.", "quantities": [{"quantity": "the share of its energy that the projectile takes away, in %", "methods_and_checks": ["Each value is from one trajectory of a neutral atom into a slab at rest, by Born–Oppenheimer dynamics in VASP in the functional that is named. In r²SCAN this method passed our check against measured scattering and trapping of noble gases on Pt and W, which doesn't test damage or sputtering. The periodic cells are small, which can change what leaves and the damage. Such cells were tested against much larger ones with Ar, on a learned potential. Where either cell lost an atom off its top, both lost as many in about 70%. The counts of broken bonds differed by 28% of their mean. Bonds are judged by distance."], "members": [{"member": "15 eV", "note": "In r²SCAN: The Ar is reflected, and keeps 2.47 eV (16.5% of its energy). Nothing else leaves within 193 fs. No bond is left broken or new.", "r²SCAN": 16.5, "PBEsol": 15.5, "RPBE": 17.8}, {"member": "25 eV", "note": "In r²SCAN: The Ar is reflected, and keeps 3.28 eV (13.1% of its energy). Nothing else leaves within 538 fs. No bond is left broken or new. Its own record lists a doubt.", "r²SCAN": 13.1}, {"member": "35 eV", "note": "In r²SCAN: The Ar is reflected, and keeps 4.05 eV (11.6% of its energy). Nothing else leaves within 535 fs. No bond is left broken or new. Its own record lists a doubt.", "r²SCAN": 11.6}, {"member": "50 eV", "note": "In r²SCAN: The Ar is reflected, and keeps 5.21 eV (10.4% of its energy). Nothing else leaves within 531 fs. Once relaxed, atoms of the slab that have moved by over 1 Å: 2 Cu (the deepest began 2.1 Å beneath the host's top), of which 2 took a like atom's place. The furthest move is 2.53 Å. Bonds between its remaining atoms that are broken: 11 Cu–Cu. New ones: 11 Cu–Cu (2.51 to 2.55 Å). That is only a rearrangement, within 0.2 eV of the untouched slab's energy. Its own record lists a doubt.", "r²SCAN": 10.4}, {"member": "75 eV", "note": "In r²SCAN: The Ar is reflected, and keeps 7.16 eV (9.5% of its energy). Nothing else leaves within 531 fs. Once relaxed, atoms of the slab that have moved by over 1 Å: 5 Cu (the deepest began 4.2 Å beneath the host's top), of which 4 took a like atom's place. The furthest move is 4.37 Å. Bonds between its remaining atoms that are broken: 31 Cu–Cu. New ones: 26 Cu–Cu (2.49 to 2.62 Å). Its own record lists a doubt.", "r²SCAN": 9.5}]}, {"quantity": "the projectile's greatest depth beneath the host's highest atom, in Å", "methods_and_checks": ["Each value is from one trajectory of a neutral atom into a slab at rest, by Born–Oppenheimer dynamics in VASP in the functional that is named. In r²SCAN this method passed our check against measured scattering and trapping of noble gases on Pt and W, which doesn't test damage or sputtering."], "members": [{"member": "15 eV", "r²SCAN": -1.34, "PBEsol": -1.34, "RPBE": -1.34}, {"member": "25 eV", "note": "Its own record lists a doubt.", "r²SCAN": -1.22}, {"member": "35 eV", "note": "Its own record lists a doubt.", "r²SCAN": -1.14}, {"member": "50 eV", "note": "Its own record lists a doubt.", "r²SCAN": -1.05}, {"member": "75 eV", "note": "Its own record lists a doubt.", "r²SCAN": -0.95}]}, {"quantity": "the greatest kinetic energy of any of the slab's atoms, in eV", "methods_and_checks": ["Each value is from one trajectory of a neutral atom into a slab at rest, by Born–Oppenheimer dynamics in VASP in the functional that is named. In r²SCAN this method passed our check against measured scattering and trapping of noble gases on Pt and W, which doesn't test damage or sputtering."], "members": [{"member": "15 eV", "r²SCAN": 10.04, "PBEsol": 10.23, "RPBE": 9.93}, {"member": "25 eV", "note": "Its own record lists a doubt.", "r²SCAN": 18.47}, {"member": "35 eV", "note": "Its own record lists a doubt.", "r²SCAN": 27.13}, {"member": "50 eV", "note": "Its own record lists a doubt.", "r²SCAN": 40.36}, {"member": "75 eV", "note": "Its own record lists a doubt.", "r²SCAN": 62.51}]}, {"quantity": "the potential energy at the step with the greatest force on the projectile, in eV", "methods_and_checks": ["Single points in VASP on structures from one r²SCAN trajectory for each member, counted from the slab at rest and the projectile far away. All the methods share those structures, and what an impact leaves is partly chance, so their agreement doesn't make a jump between members a trend. No such energy has been checked against a measurement."], "members": [{"member": "15 eV", "r²SCAN": 10.05, "r²SCAN+rVV10": 9.85, "PBEsol": 9.57, "RPBE": 10.97}, {"member": "25 eV", "note": "Its own record lists a doubt.", "r²SCAN": 16.06, "r²SCAN+rVV10": 15.86, "PBEsol": 15.45, "RPBE": 16.99}, {"member": "35 eV", "note": "Its own record lists a doubt.", "r²SCAN": 22.74, "r²SCAN+rVV10": 22.54, "PBEsol": 22.01, "RPBE": 23.71}, {"member": "50 eV", "note": "Its own record lists a doubt.", "r²SCAN": 31.79, "r²SCAN+rVV10": 31.59, "PBEsol": 30.93, "RPBE": 32.81}, {"member": "75 eV", "note": "Its own record lists a doubt.", "r²SCAN": 46.75, "r²SCAN+rVV10": 46.54, "PBEsol": 45.75, "RPBE": 47.78}], "agreement": {"margin": 0.2, "all methods": {"on_each_member's_sign": {"agree": 5, "disagree": 0}, "on_each_pair's_order": {"agree": 10, "disagree": 0}}, "r²SCAN+rVV10 against r²SCAN": {"on_each_member's_sign": {"agree": 5, "disagree": 0}, "on_each_pair's_order": {"agree": 10, "disagree": 0}, "mean_difference": -0.202, "mean_absolute_difference_as_percent_of_the_mean_size": 0.8, "mean_absolute_difference_in_changes_between_members_as_percent_of_their_mean_size": 0.0}, "PBEsol against r²SCAN": {"on_each_member's_sign": {"agree": 5, "disagree": 0}, "on_each_pair's_order": {"agree": 10, "disagree": 0}, "mean_difference": -0.736, "mean_absolute_difference_as_percent_of_the_mean_size": 2.9, "mean_absolute_difference_in_changes_between_members_as_percent_of_their_mean_size": 1.4}, "RPBE against r²SCAN": {"on_each_member's_sign": {"agree": 5, "disagree": 0}, "on_each_pair's_order": {"agree": 10, "disagree": 0}, "mean_difference": 0.974, "mean_absolute_difference_as_percent_of_the_mean_size": 3.8, "mean_absolute_difference_in_changes_between_members_as_percent_of_their_mean_size": 0.3}}}, {"quantity": "the lasting energy of the relaxed slab and of all that left it, in eV", "methods_and_checks": ["Single points in VASP on structures from one r²SCAN trajectory for each member, counted from the slab at rest and the projectile far away. All the methods share those structures, and what an impact leaves is partly chance, so their agreement doesn't make a jump between members a trend. No such energy has been checked against a measurement. The periodic cells are small, which can change what leaves and the damage. Such cells were tested against much larger ones with Ar, on a learned potential. Where either cell lost an atom off its top, both lost as many in about 70%. The counts of broken bonds differed by 28% of their mean. Bonds are judged by distance."], "members": [{"member": "15 eV", "note": "No bond is left broken or new."}, {"member": "25 eV", "note": "No bond is left broken or new. Its own record lists a doubt."}, {"member": "35 eV", "note": "No bond is left broken or new. Its own record lists a doubt."}, {"member": "50 eV", "note": "One k-point couples the damage to its periodic images, so each method's value includes +0.03 eV, by which a shifted 2×2 mesh changes r²SCAN's on the same structures. Its own record lists a doubt.", "r²SCAN": 0.09, "r²SCAN+rVV10": 0.11, "PBEsol": 0.09, "RPBE": -0.11}, {"member": "75 eV", "note": "One k-point couples the damage to its periodic images, so each method's value includes +0.20 eV, by which a shifted 2×2 mesh changes r²SCAN's on the same structures. Its own record lists a doubt.", "r²SCAN": 1.84, "r²SCAN+rVV10": 1.93, "PBEsol": 1.96, "RPBE": 1.35}], "agreement": {"margin": 0.3, "all methods": {"on_each_member's_sign": {"agree": 1, "disagree": 0, "too_close_to_tell": 1}, "on_each_pair's_order": {"agree": 1, "disagree": 0}}, "r²SCAN+rVV10 against r²SCAN": {"on_each_member's_sign": {"agree": 1, "disagree": 0, "too_close_to_tell": 1}, "on_each_pair's_order": {"agree": 1, "disagree": 0}, "mean_difference": 0.055, "mean_absolute_difference_as_percent_of_the_mean_size": 5.7, "mean_absolute_difference_in_changes_between_members_as_percent_of_their_mean_size": 4.0}, "PBEsol against r²SCAN": {"on_each_member's_sign": {"agree": 1, "disagree": 0, "too_close_to_tell": 1}, "on_each_pair's_order": {"agree": 1, "disagree": 0}, "mean_difference": 0.06, "mean_absolute_difference_as_percent_of_the_mean_size": 6.2, "mean_absolute_difference_in_changes_between_members_as_percent_of_their_mean_size": 6.9}, "RPBE against r²SCAN": {"on_each_member's_sign": {"agree": 1, "disagree": 0, "too_close_to_tell": 1}, "on_each_pair's_order": {"agree": 1, "disagree": 0}, "mean_difference": -0.345, "mean_absolute_difference_as_percent_of_the_mean_size": 35.8, "mean_absolute_difference_in_changes_between_members_as_percent_of_their_mean_size": 16.6}}}]}